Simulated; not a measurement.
{"material": "Cmcm Hf₃AlN(001) on Imma Ca₃GeO(110)", "family": "metals on semiconductors and insulators", "design": {"substrate": "Ca3GeO", "film": "Hf3AlN", "fit": 1}, "method": "One abrupt interface between two stoichiometric slabs in vacuum, at 0 K, with the film strained to the substrate. Indices are on the axes of each space group's standard setting. Each crystal was relaxed beforehand in r²SCAN+rVV10 in VASP. The learned potential PET-MAD ranked its faces and endings, and with D3 chose the arrangement, and but for magnetic metals and some other magnets set the film's thinning and inner displacements and each slab's far face, which DFT holds as they are. r²SCAN+rVV10 in our DFT code (PAW, 480 eV, dipole correction) relaxed up to 6 Å on each side of the interface, and the same atoms of each slab alone, for up to three pairs of endings. The values are those of the pair with the highest work of separation less the cost of its two cuts, which is the potential's less what the bare slabs gain in DFT. Band edges are those of the unstrained bulk crystals in HSE06, plus any spin–orbit shift from r²SCAN in VASP, lined up by the atoms' potentials in each slab's middle, and followed to the interface along any field there.", "check_against_measurements": {"summary": "The barriers were compared with published measurements on 249 pairs, whatever face was measured and with a pair's two barriers related by its measured gap, and were 0.45 eV off for electrons and 0.53 for holes (root mean square), with the largest misses on wide gaps. Their differences between two substrates under one metal beat predicting none, though for electrons only narrowly without the gaps of over 5 eV, but those between two metals on one substrate didn't: they were 0.44 eV off against 0.38, though 70% of those measured at 0.2 eV or more had the right sign. The works were compared with those of 62 pairs, mostly from liquid drops on ceramics or glass and then raised by 28% (the median by which the solid metals' calculated surface energies exceed their liquids' measured surface tensions), and were 0.76 J/m² too high on average, most of all on nitrides, SiC and diamond, and their differences were worse than predicting none (1.04 against 0.54 J/m²). The dipole is unchecked. Where two metals' barriers were calculated to differ by 0.65 eV or more, the measured difference was typically a third of that, so a ranking of metals is the calculation's, and may not hold in real contacts. The 25 electron barriers that were calculated at 0.6 eV or less, with 1.5 eV or more for holes, were 0.5 eV too low on average. About a fifth of the library was added after this comparison: most of its magnets, ordered alloys and semimetals, every crystal of over 24 atoms, and those with Pr, Nd or a noble gas. Eleven electron barriers with those metals, seven of them Cr's, were then 0.77 eV off, or 0.43 without Cr on BN, which was 2.2 eV too low. Three more were stopped unfinished.", "properties": {"electron barrier": {"bar": "missed, with an error in a change of substrate of 0.63 eV, against a bar of 0.40 and 1.31 for predicting no change", "least_change_taken_as_resolved": "0.65 eV"}, "hole barrier": {"bar": "missed, with an error in a change of substrate of 0.80 eV, against a bar of 0.40 and 1.71 for predicting no change", "least_change_taken_as_resolved": "0.8 eV"}}, "failed": {"a barrier's change between two metals on one substrate": "an error of 0.44 eV, against a bar of 0.40 and 0.38 for predicting no change", "work of separation": "an error in a change of 1.04 J/m², against a bar of 0.45 and 0.54 for predicting no change"}}, "known_limit": "Against measurements of liquid metals on crystals with a gap, this method's works of separation did worse than predicting no change. They are those of ideal, clean faces, and can be many times the measured ones, above all on diamond, SiC and nitrides. Our DFT code often warns that a k-mesh, which is shifted off Γ, lacks the crystal's symmetry. For 107 bulk crystals with that warning, the HSE06 gaps were within 0.1 eV of VASP's. Its effect on the slabs is untested.", "warnings": ["Nothing tests how far the two crystals would react in time, or whether this interface could be grown. Other faces, endings or oxygen contents can give very different values."], "caution": "Some of these results are doubtful; see the notes after them.", "substrate": {"formula": "Ca3GeO", "space_group": "Imma", "lattice_lengths_A": [6.639, 9.387, 6.67], "face": "(110)", "cells_in_the_ending": 2, "outer_planes_before_relaxing": "O, Ca₆Ge₂ at 1.4 Å, O₂ at 2.7 Å", "on_the_relaxed_bare_face": "each element's outermost atom lies at a depth of 0.0 Å for O, 0.7 Å for Ca and 1.1 Å for Ge", "hse06_gap_eV": 0.61, "r2scan_rvv10_gap_without_spin_orbit_coupling_eV": 0.4, "spin_orbit_coupling_included": true, "bare_ionisation_energy_eV": 3.4, "bare_electron_affinity_eV": 2.79}, "film": {"formula": "Hf3AlN", "space_group": "Cmcm", "lattice_lengths_A": [3.295, 11.325, 8.834], "face": "(001)", "cells_in_the_ending": 1, "outer_planes_before_relaxing": "HfAl, Hf at 1.8 Å, N at 2.2 Å, Hf at 2.6 Å", "on_the_relaxed_bare_face": "each element's outermost atom lies at a depth of 0.0 Å for Al, 0.2 Å for Hf and 2.3 Å for N", "note": "The lattice lengths are the unstrained crystal's, and the bare levels the strained film's.", "bare_work_function_eV": 3.99}, "fit": "4 cells of Hf₃AlN(001) on 2 of Ca₃GeO(110), with [100] along [001], in 76.7 Å² and 150 atoms; the film is strained by +1.5% and +1.2% in the plane and −0.6% along its normal", "values": {"electron_barrier_eV": 0.28, "hole_barrier_eV": 0.33, "work_of_separation_J_per_m2": 2.24, "shortest_distance_across_A": 1.97, "interface_dipole_eV": 0.93}, "standard_errors": {"work_of_separation_J_per_m2": 0.02, "electron_barrier_eV": 0.09, "hole_barrier_eV": 0.09, "interface_dipole_eV": 0.23, "shortest_distance_across_A": 0.09}, "definitions": {"electron_barrier_eV": "The substrate's conduction edge less the Fermi level.", "hole_barrier_eV": "The Fermi level less the substrate's valence edge.", "work_of_separation_J_per_m2": "The energy to part the interface into two relaxed slabs, with the film still strained.", "shortest_distance_across_A": "The shortest distance between an atom of the substrate and one of the film.", "interface_dipole_eV": "How far joining raises the film's levels against the substrate's, from where a common vacuum level puts them.", "standard_errors": "Rough allowances for tied endings, a field in a slab, charge in r²SCAN's bands or a semimetal's gap on the k-mesh. They aren't statistical, and leave out the method's own error."}, "search": ["the learned potential PET-MAD, with D3's dispersion, relaxed 64 placings of 4 pairs of endings, and has a work of separation of 2.25 J/m² for this one", "Ca₃GeO(110) is made neutral by a partly filled outer plane, and ends, before relaxing and in 2 cells of its face, in O, Ca₆Ge₂ at 1.4 Å, O₂ at 2.7 Å", "Hf₃AlN ends, before relaxing and in one cell of its face, in HfAl, Hf at 1.8 Å, N at 2.2 Å, Hf at 2.6 Å"], "other_endings": ["in the same DFT with Hf₃AlN ending in Hf, N at 0.4 Å, Hf at 0.7 Å, HfAl at 2.6 Å, which ranks 0.05 J/m² behind: electron barrier 0.45 eV, hole barrier 0.16 eV, dipole +0.46 eV and work of separation 2.19 J/m², with a bare work function of 3.70 eV for Hf₃AlN and Hf–O nearest across (its joined cell's furthest atom, of Ca, moved 1.45 Å; less sure, for a rearranged joined cell and the start of a reaction or of mixing)", "in the same DFT with Ca₃GeO ending in Ca₃Ge, O₂ at 1.4 Å, Ca₆Ge₂ at 2.7 Å and Hf₃AlN ending in Hf, N at 0.4 Å, Hf at 0.7 Å, HfAl at 2.6 Å, which ranks 0.66 J/m² behind: electron barrier 0.90 eV, hole barrier −0.30 eV, dipole +0.87 eV and work of separation 1.51 J/m², with a bare ionisation energy of 2.53 eV for Ca₃GeO, a bare work function of 3.70 eV for Hf₃AlN and N–Ca nearest across (its joined cell's furthest atom, of Ca, moved 1.64 Å; less sure, for charge in r²SCAN's own bands, a negative barrier, a rearranged joined cell, a rearranged bare slab and the start of a reaction or of mixing)", "another pair of endings ties with the first, in this ranking or in the potential's alone, so its values could have come first"], "bonding": "shortest distance across 1.97 Å (Hf–O, the film's atom first); contacts within 1.17 times their covalent radii and 0.7 Å of both atoms' shortest: Hf–O 1.3 per nm² at 1.97 Å, Al–Ge 1.3 per nm² at 2.71 Å, Hf–Ge 3.9 per nm² at 2.90–3.18 Å, Al–Ca 10.4 per nm² at 2.99–3.43 Å, Hf–Ca 5.2 per nm² at 3.31–3.62 Å", "structure": {"cell_A": [[-3.347, 5.77, 0.0], [-9.945, -5.77, 0.0], [0.0, 0.0, 50.4]], "symbols": "O Ca Ca Ca Ge Ca Ge Ca Ca O O Ca Ca Ca Ge Ca Ge Ca Ca O O Ca Ca Ca Ge Ca Ge Ca Ca O O Ca Ca Ca Ge Ca Ge Ca Ca O O Ca Ca Ca Ge Ca Ge Ca Ca O O Ca Ca Ca Ge Ca Ge Ca Ca O O Ca Ca Ca Ge Ca Ge Ca Ca O O Ca Ca Ca Ge Ca Ge Ca Ca O O Ca Ca Ca Ge Ca Ge Ca Ca O Hf N Hf Hf Al Hf N Hf Hf Al Hf N Hf Hf Al Hf N Hf Hf Al Hf N Hf Hf Al Hf N Hf Hf Al Hf N Hf Hf Al Hf N Hf Hf Al Hf N Hf Hf Al Hf N Hf Hf Al Hf N Hf Hf Al Hf N Hf Hf Al", "substrate_atoms": 90, "positions_from_the_learned_potential_A": [[-3.31, 5.61, 6.93], [-1.78, 0.26, 7.84], [-8.48, 0.92, 7.95], [-8.61, -4.56, 7.87], [-6.91, 3.68, 8.07], [-5.13, 1.26, 8.04], [-9.69, -1.8, 8.11], [-2.65, 3.78, 7.67], [-6.56, -1.84, 8.21], [-6.66, -3.85, 9.27], [-3.29, 1.86, 9.13], [-3.53, -0.04, 10.59], [-10.18, -0.08, 10.54], [-8.19, 2.64, 10.71], [-3.36, 5.76, 10.69], [-11.45, -3.15, 10.55], [-6.63, 0.03, 10.65], [-4.83, 3.11, 10.65], [-8.21, -2.82, 10.76], [-3.32, -1.91, 12.01], [-9.97, -1.92, 12.02], [-5.12, -1.04, 13.22], [-11.77, -1.04, 13.22], [-1.8, -0.71, 13.34], [-6.63, -3.84, 13.34], [-8.44, -0.71, 13.34], [-3.33, 1.93, 13.34], [-6.51, 2.01, 13.46], [-9.8, -3.76, 13.46], [-9.94, -5.77, 14.69], [-6.64, 0.0, 14.69], [-6.78, -2.01, 15.93], [-3.48, 3.76, 15.93], [-11.49, 0.72, 16.05], [-6.65, 3.84, 16.05], [-4.84, 0.72, 16.05], [-9.95, -1.93, 16.05], [-8.16, 1.05, 16.17], [-1.52, 1.05, 16.17], [-6.63, -3.84, 17.4], [-3.33, 1.92, 17.4], [-8.44, -2.97, 18.64], [-5.14, 2.8, 18.64], [-5.11, -2.64, 18.76], [-9.95, -5.76, 18.76], [-11.76, -2.64, 18.76], [-6.65, 0.01, 18.76], [-9.82, 0.09, 18.88], [-3.18, 0.09, 18.88], [-3.31, -1.92, 20.11], [-9.96, -1.92, 20.11], [-10.1, -3.93, 21.35], [-6.8, 1.84, 21.35], [-4.86, 4.56, 21.47], [-9.97, 1.92, 21.47], [-8.16, -1.21, 21.47], [-3.32, 1.92, 21.47], [-11.48, -0.88, 21.59], [-4.83, -0.88, 21.59], [-9.94, -5.77, 22.82], [-6.64, 0.0, 22.82], [-1.81, 0.88, 24.06], [-8.46, 0.88, 24.06], [-8.43, -4.56, 24.18], [-3.32, -1.91, 24.18], [-5.13, 1.21, 24.18], [-9.96, -1.91, 24.18], [-3.19, 3.93, 24.3], [-6.49, -1.84, 24.3], [-6.64, -3.84, 25.53], [-3.33, 1.92, 25.57], [-3.49, -0.16, 26.62], [-10.2, -0.05, 26.8], [-8.19, 2.69, 26.93], [-13.26, -0.01, 26.92], [-11.44, -3.13, 26.88], [-6.62, 0.03, 26.79], [-4.88, 2.89, 27.08], [-8.17, -2.75, 26.9], [-3.31, -1.77, 28.23], [-9.94, -2.01, 28.22], [-5.09, -0.66, 29.58], [-11.53, -1.46, 29.75], [-1.75, -0.54, 29.39], [-6.46, -3.63, 29.5], [-8.38, -0.7, 29.34], [-3.54, 2.16, 29.9], [-6.73, 2.36, 29.94], [-9.33, -4.03, 29.75], [-6.84, 0.25, 30.5], [-1.96, -0.47, 43.47], [-7.37, 0.25, 43.31], [-5.24, -0.43, 42.86], [-1.93, 1.48, 41.0], [-3.14, -1.15, 41.02], [-5.22, -0.42, 39.18], [-7.32, 0.28, 38.81], [-1.95, -0.45, 38.44], [-5.23, -2.37, 36.62], [-4.04, 0.25, 36.64], [-1.95, -0.45, 34.8], [-7.33, 0.27, 34.51], [-5.21, -0.46, 34.13], [-1.91, 1.48, 32.27], [-3.24, -1.14, 32.2], [-9.44, 0.98, 43.47], [-1.56, 1.7, 43.31], [-9.37, -4.76, 42.86], [-6.07, -2.84, 41.0], [-10.62, 0.29, 41.02], [-9.36, -4.75, 39.18], [-1.51, 1.72, 38.81], [-9.43, 0.99, 38.44], [-12.72, -0.9, 36.62], [-8.18, -4.08, 36.61], [-9.43, 0.99, 34.77], [-1.53, 1.72, 34.44], [-9.33, -4.72, 33.99], [-6.15, -2.88, 32.27], [-10.56, 0.2, 32.17], [-3.63, 2.42, 43.47], [-5.7, -2.63, 43.31], [-6.91, 2.45, 42.86], [-3.61, 4.37, 41.0], [-4.81, 1.74, 41.02], [-6.89, 2.46, 39.18], [-5.65, -2.6, 38.81], [-3.62, 2.43, 38.44], [-6.89, 0.54, 36.64], [-5.72, 3.15, 36.63], [-3.63, 2.42, 34.81], [-5.66, -2.63, 34.44], [-6.87, 2.47, 34.05], [-3.72, 4.33, 32.33], [-4.76, 1.61, 32.26], [-7.77, -1.91, 43.47], [-3.23, 4.58, 43.31], [-11.05, -1.88, 42.86], [-7.74, 0.04, 41.0], [-8.95, -2.59, 41.02], [-11.03, -1.86, 39.18], [-3.19, 4.61, 38.81], [-7.76, -1.9, 38.44], [-11.03, -3.8, 36.62], [-9.86, -1.18, 36.63], [-7.77, -1.9, 34.8], [-3.22, 4.62, 34.45], [-11.08, -1.86, 34.13], [-7.59, 0.08, 32.32], [-9.09, -2.38, 32.23]], "relaxed_positions_A": [[-3.31, 5.61, 6.93], [-1.78, 0.26, 7.84], [-8.48, 0.92, 7.95], [-8.61, -4.56, 7.87], [-6.91, 3.68, 8.07], [-5.13, 1.26, 8.04], [-9.69, -1.8, 8.11], [-2.65, 3.78, 7.67], [-6.56, -1.84, 8.21], [-6.66, -3.85, 9.27], [-3.29, 1.86, 9.13], [-3.53, -0.04, 10.59], [-10.18, -0.08, 10.54], [-8.19, 2.64, 10.71], [-3.36, 5.76, 10.69], [-11.45, -3.15, 10.55], [-6.63, 0.03, 10.65], [-4.83, 3.11, 10.65], [-8.21, -2.82, 10.76], [-3.32, -1.91, 12.01], [-9.97, -1.92, 12.02], [-5.12, -1.04, 13.22], [-11.77, -1.04, 13.22], [-1.8, -0.71, 13.34], [-6.63, -3.84, 13.34], [-8.44, -0.71, 13.34], [-3.33, 1.93, 13.34], [-6.51, 2.01, 13.46], [-9.8, -3.76, 13.46], [-9.94, -5.77, 14.69], [-6.64, 0.0, 14.69], [-6.78, -2.01, 15.93], [-3.48, 3.76, 15.93], [-11.49, 0.72, 16.05], [-6.65, 3.84, 16.05], [-4.84, 0.72, 16.05], [-9.95, -1.93, 16.05], [-8.16, 1.05, 16.17], [-1.52, 1.05, 16.17], [-6.63, -3.84, 17.4], [-3.33, 1.92, 17.4], [-8.44, -2.97, 18.64], [-5.14, 2.8, 18.64], [-5.11, -2.64, 18.76], [-9.95, -5.76, 18.76], [-11.76, -2.64, 18.76], [-6.65, 0.01, 18.76], [-9.82, 0.09, 18.88], [-3.18, 0.09, 18.88], [-3.31, -1.92, 20.11], [-9.96, -1.92, 20.11], [-10.1, -3.93, 21.35], [-6.8, 1.84, 21.35], [-4.86, 4.56, 21.47], [-9.97, 1.92, 21.47], [-8.16, -1.21, 21.47], [-3.32, 1.92, 21.47], [-11.48, -0.88, 21.59], [-4.83, -0.88, 21.59], [-9.94, -5.77, 22.82], [-6.64, 0.0, 22.82], [-1.81, 0.88, 24.06], [-8.46, 0.88, 24.06], [-8.43, -4.56, 24.18], [-3.32, -1.91, 24.18], [-5.13, 1.21, 24.18], [-9.96, -1.91, 24.18], [-3.19, 3.93, 24.3], [-6.49, -1.84, 24.3], [-6.65, -3.85, 25.53], [-3.33, 1.92, 25.57], [-3.5, -0.17, 26.62], [-10.2, -0.07, 26.82], [-8.23, 2.69, 26.95], [-13.28, -0.0, 26.9], [-11.5, -3.13, 26.95], [-6.61, 0.02, 26.77], [-4.93, 2.88, 27.05], [-8.22, -2.79, 26.88], [-3.31, -1.78, 28.23], [-9.93, -2.02, 28.23], [-5.03, -0.62, 29.59], [-11.43, -1.47, 29.91], [-1.7, -0.58, 29.37], [-6.41, -3.65, 29.5], [-8.31, -0.77, 29.31], [-3.55, 2.23, 29.96], [-6.73, 2.33, 29.96], [-9.27, -4.08, 29.77], [-6.84, 0.19, 30.52], [-1.98, -0.45, 43.5], [-7.39, 0.26, 43.34], [-5.26, -0.42, 42.9], [-1.95, 1.49, 41.04], [-3.16, -1.14, 41.05], [-5.24, -0.41, 39.21], [-7.34, 0.29, 38.85], [-1.97, -0.44, 38.48], [-5.24, -2.35, 36.66], [-4.05, 0.27, 36.66], [-1.96, -0.43, 34.8], [-7.35, 0.3, 34.53], [-5.22, -0.45, 34.15], [-1.92, 1.48, 32.29], [-3.25, -1.14, 32.22], [-9.46, 0.99, 43.5], [-1.58, 1.71, 43.34], [-9.4, -4.75, 42.9], [-6.09, -2.83, 41.04], [-10.65, 0.3, 41.05], [-9.38, -4.74, 39.21], [-1.53, 1.73, 38.85], [-9.45, 1.0, 38.48], [-12.73, -0.9, 36.65], [-8.2, -4.06, 36.64], [-9.45, 1.01, 34.82], [-1.53, 1.74, 34.45], [-9.32, -4.69, 34.03], [-6.16, -2.85, 32.27], [-10.56, 0.25, 32.27], [-3.65, 2.43, 43.5], [-5.72, -2.62, 43.34], [-6.94, 2.46, 42.9], [-3.63, 4.38, 41.04], [-4.84, 1.75, 41.05], [-6.92, 2.47, 39.21], [-5.67, -2.59, 38.85], [-3.64, 2.44, 38.48], [-6.9, 0.55, 36.67], [-5.73, 3.16, 36.64], [-3.63, 2.44, 34.81], [-5.68, -2.61, 34.46], [-6.89, 2.49, 34.07], [-3.73, 4.33, 32.35], [-4.76, 1.63, 32.3], [-7.79, -1.9, 43.5], [-3.26, 4.59, 43.34], [-11.07, -1.86, 42.9], [-7.76, 0.05, 41.04], [-8.97, -2.58, 41.05], [-11.05, -1.85, 39.21], [-3.21, 4.62, 38.85], [-7.78, -1.89, 38.48], [-11.05, -3.78, 36.65], [-9.87, -1.16, 36.66], [-7.78, -1.88, 34.82], [-3.22, 4.64, 34.46], [-11.07, -1.83, 34.15], [-7.62, 0.09, 32.33], [-9.12, -2.37, 32.22]], "largest_force_eV_per_A": 0.026}, "notes_on_the_results": {"warnings": ["Ca₃GeO's bare levels, and so the dipole, are those of its partly filled plane, and may be far from a real surface's. So may the line-up, where the crystals hardly bond."]}, "run_times": ["structure search with the learned potential PET-MAD and D3 (150 atoms): 309 s on 16 vCPUs (Intel Xeon).", "r²SCAN+rVV10 potentials and edges of a bulk crystal in our DFT code (10 atoms): 11 s on 16 vCPUs (AMD EPYC).", "HSE06 band edges of a bulk crystal in our DFT code (10 atoms): 8 s on 16 vCPUs (AMD EPYC).", "r²SCAN+rVV10 relaxation of a slab in our DFT code, 7 runs (60 to 150 atoms): 137 to 2,184 s each on 16 vCPUs (Intel Xeon).", "r²SCAN+rVV10 single point of a slab in our DFT code, 3 runs (150 atoms): 515 to 604 s each on 60 vCPUs (AMD EPYC, Intel Xeon).", "r²SCAN+rVV10 single point of a slab in our DFT code, 4 runs (60 to 90 atoms): 170 to 437 s each on 16 vCPUs (Intel Xeon)."]}